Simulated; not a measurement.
{"series": "Adsorption of the compounds MCl4 on Si(110), with one H on each top Si atom, beyond DFT", "what_changes": "the central atom M", "about": "These values are gathered from the members' own records, and the series may have further members that aren't given here. A pair of members is compared in the methods that have both. The methods disagree on it if two put it in opposite orders, each by more than any stated margin, and it's otherwise too close to tell if one is within that margin. Signs are counted likewise. A percentage is null where the mean size is within the margin. Agreement between methods doesn't show that they're right.", "quantities": [{"quantity": "adsorption energy, in eV", "methods_and_checks": ["Plane-wave PAW DFT, with one adsorbate in a periodic slab's cell. A learned potential proposed the poses, r²SCAN+rVV10 relaxed the best, and the other functionals took its lowest structure, which they relaxed again on metals and left as it was elsewhere, so another form may be lower in them. Each value is for the lowest structure found in which the adsorbate stays whole, counted from the clean slab and the free adsorbate, and is negative for binding. A member that reacted in every start, or in effect in its lowest structure, is missing. Reactions weren't searched for and no barrier was calculated, so a member with no remark on a lower product may be only metastable too. Members can also differ in their cell, as each one's coverage shows, and unlike surfaces in their slab's thickness and in how fully they're ended. The methods beyond DFT are single points on r²SCAN+rVV10's structures. The RPA takes the whole slab and PBEsol's orbitals, and rSE adds renormalised single excitations. A CCSD(T)-corrected value is RPA+rSE's on the slab, or failing that r²SCAN+rVV10's, plus CCSD(T)'s difference from it on a capped cluster."], "members": [{"member": "SiCl4", "note": "0.8 per nm²; no bond to the surface; in r²SCAN+rVV10 its class is unchecked against measurements; in CCSD(T) its class is unchecked against measurements", "CCSD(T)-corrected": -0.3, "RPA+rSE": -0.29, "RPA": -0.25, "r²SCAN+rVV10": -0.3, "rev-vdW-DF2": -0.3, "RPBE-D3": -0.3, "HSE06-D3": -0.42, "ωB97M-V": -0.37}, {"member": "HfCl4", "note": "0.8 per nm²; no bond to the surface; in r²SCAN+rVV10 its class is unchecked against measurements; in CCSD(T) its class is unchecked against measurements", "CCSD(T)-corrected": -0.39, "RPA+rSE": -0.38, "RPA": -0.31, "r²SCAN+rVV10": -0.37, "rev-vdW-DF2": -0.35, "RPBE-D3": -0.39, "HSE06-D3": -0.53, "ωB97M-V": -0.46}], "agreement": {"margin": 0.05, "all methods": {"on_each_member's_sign": {"agree": 2, "disagree": 0}, "on_each_pair's_order": {"agree": 0, "disagree": 0, "too_close_to_tell": 1}}, "RPA+rSE against CCSD(T)-corrected": {"on_each_member's_sign": {"agree": 2, "disagree": 0}, "on_each_pair's_order": {"agree": 1, "disagree": 0}, "mean_difference": 0.01, "mean_absolute_difference_as_percent_of_the_mean_size": 2.9, "mean_absolute_difference_in_changes_between_members_as_percent_of_their_mean_size": 0.0}, "RPA against CCSD(T)-corrected": {"on_each_member's_sign": {"agree": 2, "disagree": 0}, "on_each_pair's_order": {"agree": 1, "disagree": 0}, "mean_difference": 0.065, "mean_absolute_difference_as_percent_of_the_mean_size": 18.8, "mean_absolute_difference_in_changes_between_members_as_percent_of_their_mean_size": 33.3}, "r²SCAN+rVV10 against CCSD(T)-corrected": {"on_each_member's_sign": {"agree": 2, "disagree": 0}, "on_each_pair's_order": {"agree": 1, "disagree": 0}, "mean_difference": 0.01, "mean_absolute_difference_as_percent_of_the_mean_size": 2.9, "mean_absolute_difference_in_changes_between_members_as_percent_of_their_mean_size": 22.2}, "rev-vdW-DF2 against CCSD(T)-corrected": {"on_each_member's_sign": {"agree": 2, "disagree": 0}, "on_each_pair's_order": {"agree": 0, "disagree": 0, "too_close_to_tell": 1}, "mean_difference": 0.02, "mean_absolute_difference_as_percent_of_the_mean_size": 5.8, "mean_absolute_difference_in_changes_between_members_as_percent_of_their_mean_size": 44.4}, "RPBE-D3 against CCSD(T)-corrected": {"on_each_member's_sign": {"agree": 2, "disagree": 0}, "on_each_pair's_order": {"agree": 1, "disagree": 0}, "mean_difference": 0.0, "mean_absolute_difference_as_percent_of_the_mean_size": 0.0, "mean_absolute_difference_in_changes_between_members_as_percent_of_their_mean_size": 0.0}, "HSE06-D3 against CCSD(T)-corrected": {"on_each_member's_sign": {"agree": 2, "disagree": 0}, "on_each_pair's_order": {"agree": 1, "disagree": 0}, "mean_difference": -0.13, "mean_absolute_difference_as_percent_of_the_mean_size": 37.7, "mean_absolute_difference_in_changes_between_members_as_percent_of_their_mean_size": 22.2}, "ωB97M-V against CCSD(T)-corrected": {"on_each_member's_sign": {"agree": 2, "disagree": 0}, "on_each_pair's_order": {"agree": 1, "disagree": 0}, "mean_difference": -0.07, "mean_absolute_difference_as_percent_of_the_mean_size": 20.3, "mean_absolute_difference_in_changes_between_members_as_percent_of_their_mean_size": 0.0}}}]}